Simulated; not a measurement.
{"material": "R-3m Ti₈C₅(0001) on P6₃/mmc MoTe₂(0001)", "family": "metals on semiconductors and insulators", "design": {"substrate": "MoTe2", "film": "Ti8C5", "fit": 1}, "method": "One abrupt interface between two stoichiometric slabs in vacuum, at 0 K, with the film strained to the substrate. Indices are on the axes of each space group's standard setting. Each crystal was relaxed beforehand in r²SCAN+rVV10 in VASP. The learned potential PET-MAD ranked its faces and endings, and with D3 chose the arrangement, and but for magnetic metals and some other magnets set the film's thinning and inner displacements and each slab's far face, which DFT holds as they are. r²SCAN+rVV10 in our DFT code (PAW, 480 eV, dipole correction) relaxed up to 6 Å on each side of the interface, and the same atoms of each slab alone, for up to three pairs of endings. The values are those of the pair with the highest work of separation less the cost of its two cuts, which is the potential's less what the bare slabs gain in DFT. Band edges are those of the unstrained bulk crystals in HSE06, plus any spin–orbit shift from r²SCAN in VASP, lined up by the atoms' potentials in each slab's middle, and followed to the interface along any field there.", "check_against_measurements": {"summary": "The barriers were compared with published measurements on 249 pairs, whatever face was measured and with a pair's two barriers related by its measured gap, and were 0.45 eV off for electrons and 0.53 for holes (root mean square), with the largest misses on wide gaps. Their differences between two substrates under one metal beat predicting none, though for electrons only narrowly without the gaps of over 5 eV, but those between two metals on one substrate didn't: they were 0.44 eV off against 0.38, though 70% of those measured at 0.2 eV or more had the right sign. The works were compared with those of 62 pairs, mostly from liquid drops on ceramics or glass and then raised by 28% (the median by which the solid metals' calculated surface energies exceed their liquids' measured surface tensions), and were 0.76 J/m² too high on average, most of all on nitrides, SiC and diamond, and their differences were worse than predicting none (1.04 against 0.54 J/m²). The dipole is unchecked. Where two metals' barriers were calculated to differ by 0.65 eV or more, the measured difference was typically a third of that, so a ranking of metals is the calculation's, and may not hold in real contacts. The 25 electron barriers that were calculated at 0.6 eV or less, with 1.5 eV or more for holes, were 0.5 eV too low on average. About a fifth of the library was added after this comparison: most of its magnets, ordered alloys and semimetals, every crystal of over 24 atoms, and those with Pr, Nd or a noble gas. Eleven electron barriers with those metals, seven of them Cr's, were then 0.77 eV off, or 0.43 without Cr on BN, which was 2.2 eV too low. Three more were stopped unfinished.", "properties": {"electron barrier": {"bar": "missed, with an error in a change of substrate of 0.63 eV, against a bar of 0.40 and 1.31 for predicting no change", "least_change_taken_as_resolved": "0.65 eV"}, "hole barrier": {"bar": "missed, with an error in a change of substrate of 0.80 eV, against a bar of 0.40 and 1.71 for predicting no change", "least_change_taken_as_resolved": "0.8 eV"}}, "failed": {"a barrier's change between two metals on one substrate": "an error of 0.44 eV, against a bar of 0.40 and 0.38 for predicting no change", "work of separation": "an error in a change of 1.04 J/m², against a bar of 0.45 and 0.54 for predicting no change"}}, "known_limit": "Against measurements of liquid metals on crystals with a gap, this method's works of separation did worse than predicting no change. They are those of ideal, clean faces, and can be many times the measured ones, above all on diamond, SiC and nitrides.", "warnings": ["Nothing tests how far the two crystals would react in time, or whether this interface could be grown. Other faces, endings or oxygen contents can give very different values."], "substrate": {"formula": "MoTe2", "space_group": "P6_3/mmc", "lattice_lengths_A": [3.546, 3.546, 14.239], "face": "(0001)", "cells_in_the_ending": 1, "outer_planes_before_relaxing": "Te, Mo at 1.8 Å", "on_the_relaxed_bare_face": "each element's outermost atom lies at a depth of 0.0 Å for Te and 1.8 Å for Mo", "hse06_gap_eV": 1.21, "r2scan_rvv10_gap_without_spin_orbit_coupling_eV": 0.9, "spin_orbit_coupling_included": true, "bare_ionisation_energy_eV": 5.14, "bare_electron_affinity_eV": 3.93}, "film": {"formula": "Ti8C5", "space_group": "R-3m", "lattice_lengths_A": [6.117, 6.117, 14.826], "face": "(0001)", "cells_in_the_ending": 1, "outer_planes_before_relaxing": "Ti₄, C₄ at 1.2 Å, Ti₄ at 2.3 Å", "on_the_relaxed_bare_face": "each element's outermost atom lies at a depth of 0.0 Å for Ti and 1.1 Å for C", "note": "The lattice lengths are the unstrained crystal's, and the bare levels the strained film's.", "bare_work_function_eV": 4.77}, "fit": "1 cell of Ti₈C₅(0001) on 3 of MoTe₂(0001), with [2-1-10] along [1-100], in 32.7 Å² and 75 atoms; the film is strained by +0.4% and +0.4% in the plane and −0.1% along its normal", "values": {"electron_barrier_eV": 0.43, "hole_barrier_eV": 0.77, "work_of_separation_J_per_m2": 1.98, "shortest_distance_across_A": 2.8, "interface_dipole_eV": 0.41}, "standard_errors": {}, "definitions": {"electron_barrier_eV": "The substrate's conduction edge less the Fermi level.", "hole_barrier_eV": "The Fermi level less the substrate's valence edge.", "work_of_separation_J_per_m2": "The energy to part the interface into two relaxed slabs, with the film still strained.", "shortest_distance_across_A": "The shortest distance between an atom of the substrate and one of the film.", "interface_dipole_eV": "How far joining raises the film's levels against the substrate's, from where a common vacuum level puts them."}, "search": ["the learned potential PET-MAD, with D3's dispersion, relaxed 32 placings of 2 pairs of endings, and has a work of separation of 2.52 J/m² for this one", "MoTe₂ ends, before relaxing and in one cell of its face, in Te, Mo at 1.8 Å", "Ti₈C₅ ends, before relaxing and in one cell of its face, in Ti₄, C₄ at 1.2 Å, Ti₄ at 2.3 Å"], "other_endings": ["in the same DFT with Ti₈C₅ ending in C, Ti₄ at 1.3 Å, C₄ at 2.5 Å, which ranks 0.56 J/m² behind: electron barrier 0.42 eV, hole barrier 0.78 eV, dipole +0.55 eV and work of separation 1.41 J/m², with a bare work function of 4.90 eV for Ti₈C₅ and C–Te nearest across (its joined cell's furthest atom, of Te, moved 0.49 Å)"], "bonding": "shortest distance across 2.80 Å (Ti–Te, the film's atom first); contacts within 1.17 times their covalent radii and 0.7 Å of both atoms' shortest: Ti–Te 21.4 per nm² at 2.80–2.92 Å", "structure": {"cell_A": [[0.0, 6.142, 0.0], [-5.319, -3.071, 0.0], [0.0, 0.0, 53.76]], "symbols": "Te Mo Te Te Mo Te Te Mo Te Te Mo Te Te Mo Te Te Mo Te Te Mo Te Te Mo Te Te Mo Te Te Mo Te Te Mo Te Te Mo Te C Ti Ti Ti Ti C C C C Ti Ti Ti Ti C Ti Ti Ti Ti C C C C Ti Ti Ti Ti C Ti Ti Ti Ti C C C C Ti Ti Ti Ti", "substrate_atoms": 36, "positions_from_the_learned_potential_A": [[-1.78, 1.02, 6.6], [-3.55, 2.05, 8.39], [-1.78, 1.02, 10.18], [-3.55, 2.05, 13.66], [-1.77, 1.02, 15.45], [-3.55, 2.05, 17.25], [-1.77, 1.02, 20.78], [-3.55, 2.05, 22.57], [-1.77, 1.02, 24.37], [-3.53, 2.04, 28.02], [-1.55, 0.9, 29.63], [-3.53, 2.05, 31.16], [-3.55, -2.05, 6.6], [-0.01, 2.05, 8.39], [-3.55, -2.05, 10.18], [0.0, 2.05, 13.66], [-3.55, -2.05, 15.45], [0.0, 2.05, 17.25], [-3.55, -2.05, 20.78], [0.0, 2.05, 22.57], [-3.55, -2.05, 24.37], [-5.3, -1.03, 27.77], [-3.53, -1.8, 29.63], [-5.3, -1.02, 31.6], [-0.0, 4.09, 6.6], [-1.78, -1.02, 8.39], [-0.01, 4.09, 10.18], [-1.77, 5.12, 13.66], [0.0, 4.09, 15.45], [-1.77, 5.12, 17.25], [0.0, 4.09, 20.78], [-1.77, 5.12, 22.57], [0.0, 4.09, 24.37], [-1.76, 5.12, 27.77], [-0.19, 3.97, 29.63], [-1.75, 5.11, 31.58], [-2.65, 3.58, 47.16], [-1.81, 5.03, 46.03], [-4.32, 3.58, 46.03], [-1.81, 2.13, 46.02], [-4.42, 0.51, 45.97], [-0.87, 0.51, 44.92], [-0.87, 3.58, 44.85], [-3.54, -1.02, 44.85], [-3.54, 2.04, 44.85], [-2.65, 3.58, 43.66], [-5.28, -0.99, 43.69], [-2.7, 0.51, 43.69], [-5.29, 2.01, 43.69], [-4.42, 0.51, 42.4], [-3.57, 2.0, 41.1], [-0.83, 3.58, 41.1], [-3.56, -0.98, 41.1], [-0.88, 0.51, 41.09], [-2.65, 3.58, 39.93], [-2.65, 0.51, 39.93], [-5.31, 2.04, 39.93], [-5.31, -1.03, 39.93], [-4.42, 0.51, 38.78], [-1.74, -0.98, 38.76], [-4.47, -2.56, 38.76], [-1.74, 2.0, 38.76], [-0.88, 0.51, 37.48], [-0.03, 1.99, 36.19], [-2.58, 0.51, 36.19], [-0.03, 5.18, 36.19], [-2.65, 3.58, 36.14], [-4.42, 0.51, 35.01], [-4.42, 3.58, 34.97], [-1.77, 2.05, 34.97], [-1.77, 5.11, 35.01], [-0.89, 0.51, 33.87], [-3.55, 2.03, 33.91], [-0.85, 3.59, 33.9], [-3.54, -1.02, 33.9]], "relaxed_positions_A": [[-1.78, 1.02, 6.6], [-3.55, 2.05, 8.39], [-1.78, 1.02, 10.18], [-3.55, 2.05, 13.66], [-1.77, 1.02, 15.45], [-3.55, 2.05, 17.25], [-1.77, 1.02, 20.78], [-3.55, 2.05, 22.57], [-1.77, 1.02, 24.37], [-3.54, 2.04, 28.01], [-1.54, 0.89, 29.64], [-3.54, 2.04, 31.13], [-3.55, -2.05, 6.6], [-0.01, 2.05, 8.39], [-3.55, -2.05, 10.18], [0.0, 2.05, 13.66], [-3.55, -2.05, 15.45], [0.0, 2.05, 17.25], [-3.55, -2.05, 20.78], [0.0, 2.05, 22.57], [-3.55, -2.05, 24.37], [-5.31, -1.03, 27.76], [-3.54, -1.8, 29.64], [-5.3, -1.02, 31.62], [-0.0, 4.09, 6.6], [-1.78, -1.02, 8.39], [-0.01, 4.09, 10.18], [-1.77, 5.12, 13.66], [0.0, 4.09, 15.45], [-1.77, 5.12, 17.25], [0.0, 4.09, 20.78], [-1.77, 5.12, 22.57], [0.0, 4.09, 24.37], [-1.77, 5.11, 27.76], [-0.21, 3.96, 29.64], [-1.76, 5.1, 31.61], [-2.64, 3.58, 47.2], [-1.81, 5.03, 46.06], [-4.32, 3.58, 46.06], [-1.81, 2.13, 46.06], [-4.42, 0.51, 46.0], [-0.87, 0.51, 44.95], [-0.87, 3.58, 44.88], [-3.54, -1.02, 44.89], [-3.54, 2.04, 44.89], [-2.65, 3.58, 43.7], [-5.28, -0.98, 43.72], [-2.7, 0.51, 43.72], [-5.29, 2.01, 43.72], [-4.42, 0.51, 42.43], [-3.56, 2.01, 41.14], [-0.83, 3.58, 41.14], [-3.56, -0.98, 41.14], [-0.88, 0.51, 41.12], [-2.65, 3.58, 39.97], [-2.65, 0.51, 39.97], [-5.31, 2.05, 39.97], [-5.31, -1.02, 39.97], [-4.42, 0.51, 38.81], [-1.74, -0.98, 38.8], [-4.47, -2.55, 38.8], [-1.74, 2.0, 38.79], [-0.88, 0.51, 37.5], [-0.02, 2.0, 36.22], [-2.59, 0.51, 36.22], [-0.02, 5.17, 36.22], [-2.65, 3.58, 36.16], [-4.42, 0.51, 35.05], [-4.42, 3.58, 35.0], [-1.77, 2.06, 35.0], [-1.77, 5.11, 35.04], [-0.89, 0.51, 33.9], [-3.55, 2.03, 33.93], [-0.86, 3.59, 33.93], [-3.54, -1.01, 33.93]], "largest_force_eV_per_A": 0.022}, "run_times": ["structure search with the learned potential PET-MAD and D3 (75 atoms): 104 s on 16 vCPUs (Intel Xeon).", "r²SCAN+rVV10 potentials and edges of a bulk crystal in our DFT code (6 atoms): 4 s on 16 vCPUs (AMD EPYC).", "HSE06 band edges of a bulk crystal in our DFT code (6 atoms): 31 s on 16 vCPUs (Intel Xeon).", "r²SCAN+rVV10 relaxation of a slab in our DFT code, 5 runs (36 to 75 atoms): 37 to 217 s each on 16 vCPUs (AMD EPYC, Intel Xeon).", "r²SCAN+rVV10 single point of a slab in our DFT code, 5 runs (36 to 75 atoms): 38 to 234 s each on 16 vCPUs (AMD EPYC, Intel Xeon)."]}